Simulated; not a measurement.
{"series": "Pairs of Fe on a site of Ga with a defect between the sites in wurtzite GaN, at the charge 0", "what_changes": "the partner", "about": "These values are gathered from the members' own records, and the series may have further members that aren't given here. A pair of members is compared in the methods that have both. The methods disagree on it if two put it in opposite orders, each by more than any stated margin, and it's otherwise too close to tell if one is within that margin. Signs are counted likewise. A percentage is null where the mean size is within the margin. Agreement between methods doesn't show that they're right.", "quantities": [{"quantity": "the relaxation volume, in Å³", "methods_and_checks": ["Plane-wave PAW DFT, from supercells' stresses, with each method on its own lattice. Against measurements, and as a share of their mean size, HSE06 missed the volumes of 12 dopants in Si, Ge, GaAs and diamond by 20% on average, the pressure shifts of 16 levels in Si, Ge, GaAs and InP by 19%, and the traceless dipoles of 6 defects in Si and diamond by 26%, with every clear sign right. Most of those levels' shifts are largely the band's own. No other host was checked, and so no oxide or nitride."], "members": [{"member": "an interstitial Be", "HSE06": 10.5, "DD-r²SCAN": 10.6, "r²SCAN": 10.5}, {"member": "an interstitial H", "HSE06": 7.7, "DD-r²SCAN": 7.6, "r²SCAN": 7.3}, {"member": "an interstitial Li", "HSE06": 7.2, "DD-r²SCAN": 7.2, "r²SCAN": 7.0}, {"member": "an interstitial N", "HSE06": 10.7, "DD-r²SCAN": 10.7, "r²SCAN": 10.4}], "agreement": {"margin": 0.7, "all methods": {"on_each_member's_sign": {"agree": 4, "disagree": 0}, "on_each_pair's_order": {"agree": 4, "disagree": 0, "too_close_to_tell": 2}}, "DD-r²SCAN against HSE06": {"on_each_member's_sign": {"agree": 4, "disagree": 0}, "on_each_pair's_order": {"agree": 4, "disagree": 0, "too_close_to_tell": 2}, "mean_difference": 0.0, "mean_absolute_difference_as_percent_of_the_mean_size": 0.6, "mean_absolute_difference_in_changes_between_members_as_percent_of_their_mean_size": 4.5}, "r²SCAN against HSE06": {"on_each_member's_sign": {"agree": 4, "disagree": 0}, "on_each_pair's_order": {"agree": 4, "disagree": 0, "too_close_to_tell": 2}, "mean_difference": -0.225, "mean_absolute_difference_as_percent_of_the_mean_size": 2.5, "mean_absolute_difference_in_changes_between_members_as_percent_of_their_mean_size": 9.8}}}]}